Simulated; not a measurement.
{"material": "amorphous Si₄₆Y₃₇Al₁₁La₆ oxide", "family": "silicate, aluminate and oxynitride glasses", "design": {"Al": 11, "Mg": 0, "Sr": 0, "La": 6, "Y": 37, "Sc": 0, "Ta": 0, "Ti": 0, "nitrogen": 0}, "nominal_atomic_percent": {"Si": 16.85, "Y": 13.55, "Al": 4.03, "La": 2.2, "O": 63.37}, "method": "One small cell of this glass, which a learned potential quenched from the melt. r²SCAN in the DFT code relaxed the atoms without spin, in a cell whose volume the potential had set, and HSE06 was run on the result. A gap lies between a cell's highest filled and lowest empty levels at Γ, so tail and defect states count. The formation energy is from the elements' crystals and O₂ and N₂ molecules, with no correction. The quench is many orders of magnitude faster than any real melt's, and the glass has no hydrogen or pores, so a deposited film may be denser or lighter. This composition may crystallise or unmix when it is really melted.", "check_against_measurements": "None of these values has been checked against measurements.", "atoms_in_the_cell": {"Al": 3, "La": 2, "O": 50, "Si": 13, "Y": 11}, "shows_crystalline_order": false, "formation_energy_ev_per_atom": -3.341, "r2scan_gap_ev": 4.629, "hse06_gap_ev": 5.711, "relaxation": {"converged": true, "steps": 6, "energy_change_ev": -0.086, "largest_force_left_ev_per_angstrom": 0.051}, "structure_from_the_learned_potential": {"cubic_cell_side_angstrom": 10.266, "positions_angstrom": {"Al": [[7.13, 2.137, 7.149], [9.707, 4.686, 9.309], [9.38, 2.471, 2.916]], "La": [[8.588, 9.165, 2.662], [3.476, 7.097, 6.366]], "O": [[9.651, 1.227, 1.681], [2.606, 0.712, 2.682], [9.897, 0.774, 9.276], [0.721, 3.744, 8.571], [2.156, 8.987, 9.841], [1.273, 6.774, 5.441], [8.502, 6.561, 2.636], [5.742, 2.613, 3.335], [10.13, 5.618, 0.573], [5.351, 7.592, 2.493], [2.817, 2.23, 7.556], [0.034, 8.64, 4.193], [9.966, 8.801, 7.804], [4.846, 9.01, 9.648], [5.97, 5.107, 2.131], [5.764, 3.502, 7.411], [0.01, 8.767, 1.139], [4.015, 6.057, 0.596], [2.697, 8.061, 3.766], [8.338, 3.327, 6.768], [4.993, 8.584, 5.391], [8.182, 3.859, 9.504], [9.318, 6.153, 8.383], [8.315, 1.632, 4.061], [3.234, 4.188, 9.104], [5.632, 2.962, 0.659], [2.238, 6.557, 8.783], [0.888, 6.321, 2.944], [7.297, 9.595, 0.404], [3.308, 0.939, 9.959], [4.627, 5.743, 5.012], [9.971, 4.167, 2.765], [2.439, 4.509, 6.514], [3.044, 3.139, 4.064], [6.541, 1.293, 8.604], [0.827, 0.681, 6.903], [0.701, 2.199, 3.996], [6.938, 8.231, 8.258], [7.837, 3.022, 1.9], [8.417, 0.608, 7.012], [2.843, 0.83, 5.25], [7.032, 4.337, 4.599], [9.583, 5.095, 5.353], [6.205, 1.491, 5.653], [3.304, 9.922, 7.612], [7.455, 5.92, 6.433], [6.434, 7.007, 0.168], [4.775, 6.143, 8.292], [6.35, 0.045, 3.413], [7.784, 8.214, 5.096]], "Si": [[6.442, 8.588, 9.756], [8.131, 4.538, 5.758], [1.204, 7.588, 3.989], [6.73, 1.47, 4.066], [3.557, 5.823, 9.306], [9.78, 5.683, 2.184], [9.791, 0.167, 7.769], [2.407, 0.807, 6.825], [2.25, 1.714, 3.913], [6.307, 3.476, 2.009], [3.45, 9.739, 9.297], [5.404, 6.459, 1.348], [2.152, 3.75, 7.89]], "Y": [[6.514, 6.556, 4.246], [8.061, 1.688, 10.266], [4.732, 2.409, 9.12], [4.287, 9.399, 3.479], [6.683, 9.448, 6.449], [9.41, 7.23, 6.292], [1.169, 0.324, 0.846], [4.847, 3.685, 5.334], [0.414, 7.592, 9.621], [6.94, 5.503, 8.481], [1.227, 4.516, 4.536]]}}, "structure_relaxed_by_dft": {"cubic_cell_side_angstrom": 10.266, "positions_angstrom": {"Al": [[7.145, 2.158, 7.167], [9.706, 4.679, 9.297], [9.376, 2.466, 2.936]], "La": [[8.586, 9.143, 2.661], [3.481, 7.118, 6.365]], "O": [[9.613, 1.201, 1.708], [2.592, 0.707, 2.708], [9.878, 0.78, 9.291], [0.738, 3.752, 8.567], [2.121, 8.998, 9.826], [1.302, 6.758, 5.439], [8.506, 6.543, 2.625], [5.736, 2.621, 3.319], [10.116, 5.613, 0.568], [5.373, 7.591, 2.476], [2.837, 2.243, 7.555], [0.007, 8.584, 4.211], [9.956, 8.807, 7.808], [4.817, 8.984, 9.633], [5.987, 5.119, 2.122], [5.787, 3.535, 7.432], [0.014, 8.772, 1.155], [4.028, 6.062, 0.582], [2.679, 8.087, 3.752], [8.351, 3.341, 6.76], [4.983, 8.593, 5.361], [8.193, 3.834, 9.482], [9.306, 6.147, 8.384], [8.301, 1.648, 4.076], [3.253, 4.195, 9.104], [5.671, 2.971, 0.652], [2.23, 6.552, 8.788], [0.889, 6.312, 2.947], [7.259, 9.577, 0.404], [3.324, 0.923, 9.989], [4.641, 5.737, 5.019], [9.996, 4.156, 2.768], [2.47, 4.522, 6.514], [3.034, 3.108, 4.102], [6.525, 1.303, 8.604], [0.83, 0.684, 6.936], [0.696, 2.201, 4.009], [6.914, 8.258, 8.219], [7.861, 3.043, 1.911], [8.419, 0.619, 7.023], [2.822, 0.803, 5.268], [7.037, 4.327, 4.588], [9.582, 5.11, 5.314], [6.207, 1.532, 5.669], [3.304, 9.938, 7.624], [7.476, 5.919, 6.402], [6.441, 6.992, 0.138], [4.768, 6.152, 8.276], [6.331, 0.057, 3.473], [7.786, 8.206, 5.09]], "Si": [[6.427, 8.578, 9.725], [8.145, 4.531, 5.738], [1.206, 7.571, 3.992], [6.72, 1.492, 4.085], [3.562, 5.832, 9.294], [9.786, 5.668, 2.179], [9.782, 0.173, 7.783], [2.404, 0.82, 6.843], [2.235, 1.694, 3.94], [6.329, 3.492, 2.014], [3.426, 9.738, 9.3], [5.419, 6.46, 1.33], [2.172, 3.763, 7.895]], "Y": [[6.529, 6.539, 4.241], [8.033, 1.674, 0.027], [4.736, 2.404, 9.138], [4.291, 9.384, 3.444], [6.69, 9.475, 6.394], [9.428, 7.233, 6.274], [1.142, 0.336, 0.843], [4.836, 3.683, 5.377], [0.397, 7.592, 9.631], [6.951, 5.479, 8.445], [1.245, 4.51, 4.516]]}}, "run_times": ["a learned potential's quench at 7 K/ps in LAMMPS, 4 melts to a run, 4 runs (399 to 404 atoms): 2,206 to 2,226 s each on 4 vCPUs (AMD EPYC).", "a learned potential's quench of 6 small cells in LAMMPS (79 atoms): 130 s on 4 vCPUs (AMD EPYC).", "r²SCAN relaxation, 6 runs (79 to 82 atoms): 41 to 88 s each on 16 vCPUs (Intel Xeon).", "r²SCAN single point, 6 runs (79 to 82 atoms): 11 to 23 s each on 16 vCPUs (Intel Xeon).", "HSE06 single point, 6 runs (79 to 82 atoms): 31 to 44 s each on 16 vCPUs (Intel Xeon)."]}